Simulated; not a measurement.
{"capacitor": "A film of wurtzite Al₀.₆₇Sc₀.₃₃N (0001), 8 cation planes thick, at the polar bulk's lattice, between Hf-ended HfN(111) electrodes", "model": "It's a periodic stack at 0 K, which starts as one domain with abrupt, coherent interfaces, though the search may move their outermost anions. One slab of the electrode joins the film's top to the next image's bottom, which shorts the capacitor. The cell's area is 27.6 Å², each plane has 3 of the film's cations, and the electrodes are strained onto it. The alloy is one ordered arrangement, with the same composition in every layer, and its rarer cations in zigzag chains of neighbours across the film, so its gap can differ from a random alloy's. Unless a change is named, the film starts stoichiometric, in whole bilayers. Polarisation is counted from the flat, layered form's, so it points to the metal-polar face.", "method": "Plane-wave PAW DFT in VASP 6.6.1 at 520 eV, with 6 irreducible k-points, Gaussian smearing of 0.15 eV and no spin. For each face the learned potential PET-MAD proposed structures, from a basin-hopping search of the registry and the outermost atoms' places, at one orientation of the electrode. Where it found several low ones, they were ranked by three DFT steps each, in a film of 6 cation planes whose middle was held as in the bulk. The whole stack's atoms and its third cell vector were then relaxed in r²SCAN+rVV10, with PET-MAD proposing the steps. Every other method is a single point on that structure. A barrier is the distance from the Fermi level to the film's band edge, extrapolated to its outermost cations along the straight line of the electrostatic potential at its middle's atoms, whose slope is the field. In a polar (001) fluorite that line is fitted with a tail from each face, which falls to 31% a plane, so its field is the one that the middle would have without the faces' distortions. r²SCAN+rVV10's edges are those of a crystal that repeats the film's middle, on a Γ-centred mesh and without spin–orbit coupling. Each other method's edges are those, moved by its difference from r²SCAN+rVV10 in the bulk. r²SCAN+rVV10, PBEsol, LDA and RPBE, whose gaps are too small, are each self-consistent in the whole stack, as is TASK, whose gap is wider. The values with HSE06's edges keep r²SCAN+rVV10's potential and Fermi level in the stack. Here HSE06 is also self-consistent in the whole stack, electrode included, on a coarser mesh of 2 irreducible k-points. Its difference from r²SCAN+rVV10 on that mesh is added to r²SCAN+rVV10's values on the usual one. A hybrid isn't reliable in metals, so neither HSE06 value is a reference for the other. As a second code, Quantum ESPRESSO 7.5 repeats PBEsol on the same structure and k-points, with PseudoDojo's norm-conserving pseudopotentials at 84 Ry.", "known_errors": "These ideal interfaces miss our marks against measured ones, which are rough, oxidised and full of defects. Our 52 barriers with HSE06's edges are a mean of 0.6 eV (28%) off, counting three that we couldn't calculate as wholly wrong, and their changes between electrodes 0.47 eV (94%), with 71% of signs right. In GaN the Fermi level always came out too near the valence band, by up to 1.2 eV. In our own tests, HSE06 in the whole stack differed from its edges alone by a mean of 0.15 eV, and by up to 0.7 (25%). An electrode twice as thick moved two stacks' barriers by up to 0.07 eV (3%), and Quantum ESPRESSO matched VASP's PBEsol barriers to a mean of 0.01 eV (under 1%). Faces of nearly the same energy can have very different barriers, and the search can miss a lower one. Between HfO₂, Hf₀.₅Zr₀.₅O₂ and ZrO₂ on one electrode, beyond the usual shift between those films, 30% of the barriers differed by over 0.25 eV (14% of their mean), and the worst by 2.5 eV, which can reverse the change on switching. So such a difference may come from the face that was found, and not from the film or electrode.", "numerical_checks": "The relaxation took 5 DFT points, and left a largest force of 0.014 eV/Å. A single point with spin ended with no moment over 0.05 µB. A finer k-mesh moves PBEsol's barriers by up to 0.020 eV (0.7% of its gap), and the voltage across the film from -0.404 to -0.403 V (by 0%).", "doubts": ["Some of these results are doubtful; see the notes after them."], "the_film's_bulk": {"lattice": "stress-free", "atoms_in_its_cell": 12, "that_cell's_r²SCAN+rVV10_edges_A": [5.636, 5.657, 4.96], "angles_deg": [90.0, 90.0, 119.9], "gaps_eV": {"r²SCAN+rVV10": 3.28, "PBEsol": 2.8, "LDA": 2.75, "RPBE": 2.94, "TASK": 3.93, "HSE06": 4.2}, "the_polar_phase's_r²SCAN+rVV10_polarisation_across_the_film_uC_per_cm2": 106.3, "its_PBEsol_optical_permittivity": 5.7}, "the_electrodes": {"crystal": "rock-salt HfN", "face": "Hf-ended HfN(111)", "r²SCAN+rVV10_bulk_a_b_c_A": [4.513, 4.513, 4.513], "principal_strains_to_fit_the_film_percent": [2.5, 2.0], "atomic_planes": 7, "atoms_in_its_first_plane": {"Hf": 3}}, "outcome_polarised_upwards": "It stays polar, with 97% of the bulk's polarisation across its middle.", "barriers_at_the_bottom_and_top_eV": {"HSE06's edges on r²SCAN+rVV10's line-up": {"for_electrons": [1.03, 0.57], "for_holes": [3.06, 3.52]}, "r²SCAN+rVV10": {"for_electrons": [0.69, 0.24], "for_holes": [2.49, 2.95]}, "PBEsol": {"for_electrons": [0.51, 0.11], "for_holes": [2.18, 2.59]}, "LDA": {"for_electrons": [0.48, 0.08], "for_holes": [2.17, 2.57]}, "RPBE": {"for_electrons": [0.59, 0.17], "for_holes": [2.25, 2.66]}, "TASK": {"for_electrons": [0.95, 0.49], "for_holes": [2.87, 3.33]}, "HSE06 in the whole stack": {"for_electrons": [1.05, 0.44], "for_holes": [3.04, 3.66]}, "PBEsol in Quantum ESPRESSO": {"for_electrons": [0.51, 0.11], "for_holes": [2.2, 2.59]}}, "upward_field_in_the_film_MV_per_cm": {"r²SCAN+rVV10": -2.7, "PBEsol": -2.3, "LDA": -2.3, "RPBE": -2.4, "TASK": -2.7, "HSE06 in the whole stack": -3.6, "PBEsol in Quantum ESPRESSO": -2.3}, "barriers_on_the_coarser_mesh_eV": {"r²SCAN+rVV10": {"for_electrons": [0.75, 0.17], "for_holes": [2.43, 3.01]}, "HSE06": {"for_electrons": [1.11, 0.37], "for_holes": [2.98, 3.72]}}, "notes_on_the_results": {"doubts": ["In this stack, in r²SCAN+rVV10 a band edge at a face is within 0.3 eV of the Fermi level or past it, so carriers may spill into the film and screen it more than they would with the true gap."]}, "run_times": ["search for an interface's structure with the learned potential PET-MAD, 2 runs (45 atoms): 136 to 153 s each on 32 vCPUs (Intel Xeon).", "first relaxation of a capacitor with the learned potential PET-MAD, 3 runs (57 to 69 atoms): 11 to 12 s each on 8 vCPUs (AMD EPYC, Intel Xeon).", "PBEsol single points of a capacitor, and of a crystal that repeats its film's middle, in Quantum ESPRESSO (69 atoms): 895 s on 32 vCPUs (AMD EPYC)."]}